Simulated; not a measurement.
{"material": "Pm-3m RuAl(110) on P4₂/mnm TiO₂(110)", "family": "metals on semiconductors and insulators", "design": {"substrate": "TiO2", "film": "RuAl", "fit": 1}, "method": "One abrupt interface between two stoichiometric slabs in vacuum, at 0 K, with the film strained to the substrate. Indices are on the axes of each space group's standard setting. Each crystal was relaxed beforehand in r²SCAN+rVV10 in VASP. The learned potential PET-MAD ranked its faces and endings, and with D3 chose the arrangement, and but for magnetic metals and some other magnets set the film's thinning and inner displacements and each slab's far face, which DFT holds as they are. r²SCAN+rVV10 in our DFT code (PAW, 480 eV, dipole correction) relaxed up to 6 Å on each side of the interface, and the same atoms of each slab alone, for up to three pairs of endings. The values are those of the pair with the highest work of separation less the cost of its two cuts, which is the potential's less what the bare slabs gain in DFT. Band edges are those of the unstrained bulk crystals in HSE06, plus any spin–orbit shift from r²SCAN in VASP, lined up by the atoms' potentials in each slab's middle, and followed to the interface along any field there.", "check_against_measurements": {"summary": "The barriers were compared with published measurements on 249 pairs, whatever face was measured and with a pair's two barriers related by its measured gap, and were 0.45 eV off for electrons and 0.53 for holes (root mean square), with the largest misses on wide gaps. Their differences between two substrates under one metal beat predicting none, though for electrons only narrowly without the gaps of over 5 eV, but those between two metals on one substrate didn't: they were 0.44 eV off against 0.38, though 70% of those measured at 0.2 eV or more had the right sign. The works were compared with those of 62 pairs, mostly from liquid drops on ceramics or glass and then raised by 28% (the median by which the solid metals' calculated surface energies exceed their liquids' measured surface tensions), and were 0.76 J/m² too high on average, most of all on nitrides, SiC and diamond, and their differences were worse than predicting none (1.04 against 0.54 J/m²). The dipole is unchecked. Where two metals' barriers were calculated to differ by 0.65 eV or more, the measured difference was typically a third of that, so a ranking of metals is the calculation's, and may not hold in real contacts. The 25 electron barriers that were calculated at 0.6 eV or less, with 1.5 eV or more for holes, were 0.5 eV too low on average. About a fifth of the library was added after this comparison: most of its magnets, ordered alloys and semimetals, every crystal of over 24 atoms, and those with Pr, Nd or a noble gas. Eleven electron barriers with those metals, seven of them Cr's, were then 0.77 eV off, or 0.43 without Cr on BN, which was 2.2 eV too low. Three more were stopped unfinished.", "properties": {"electron barrier": {"bar": "missed, with an error in a change of substrate of 0.63 eV, against a bar of 0.40 and 1.31 for predicting no change", "least_change_taken_as_resolved": "0.65 eV"}, "hole barrier": {"bar": "missed, with an error in a change of substrate of 0.80 eV, against a bar of 0.40 and 1.71 for predicting no change", "least_change_taken_as_resolved": "0.8 eV"}}, "failed": {"a barrier's change between two metals on one substrate": "an error of 0.44 eV, against a bar of 0.40 and 0.38 for predicting no change", "work of separation": "an error in a change of 1.04 J/m², against a bar of 0.45 and 0.54 for predicting no change"}}, "known_limit": "Against measurements of liquid metals on crystals with a gap, this method's works of separation did worse than predicting no change. They are those of ideal, clean faces, and can be many times the measured ones, above all on diamond, SiC and nitrides.", "warnings": ["Nothing tests how far the two crystals would react in time, or whether this interface could be grown. Other faces, endings or oxygen contents can give very different values."], "caution": "Some of these results are doubtful; see the notes after them.", "substrate": {"formula": "TiO2", "space_group": "P4_2/mnm", "lattice_lengths_A": [4.587, 4.587, 2.957], "face": "(110)", "cells_in_the_ending": 1, "outer_planes_before_relaxing": "O, Ti₂O₂ at 1.3 Å, O at 2.5 Å", "on_the_relaxed_bare_face": "each element's outermost atom lies at a depth of 0.0 Å for O and 1.1 Å for Ti", "hse06_gap_eV": 3.37, "r2scan_rvv10_gap_without_spin_orbit_coupling_eV": 2.21, "spin_orbit_coupling_included": false, "bare_ionisation_energy_eV": 8.07, "bare_electron_affinity_eV": 4.69}, "film": {"formula": "RuAl", "space_group": "Pm-3m", "lattice_lengths_A": [2.979, 2.979, 2.979], "face": "(110)", "cells_in_the_ending": 1, "outer_planes_before_relaxing": "RuAl, RuAl at 2.1 Å", "on_the_relaxed_bare_face": "each element's outermost atom lies at a depth of 0.0 Å for Al and 0.0 Å for Ru", "note": "The lattice lengths are the unstrained crystal's, and the bare levels the strained film's.", "bare_work_function_eV": 4.79}, "fit": "3 cells of RuAl(110) on 2 of TiO₂(110), with [001] along [001], in 38.4 Å² and 108 atoms; the film is strained by +2.7% and −0.7% in the plane and −0.3% along its normal", "values": {"electron_barrier_eV": 0.53, "hole_barrier_eV": 2.84, "work_of_separation_J_per_m2": 1.52, "shortest_distance_across_A": 1.82, "interface_dipole_eV": -0.43}, "standard_errors": {"electron_barrier_eV": 0.2, "hole_barrier_eV": 0.2, "interface_dipole_eV": 0.2}, "definitions": {"electron_barrier_eV": "The substrate's conduction edge less the Fermi level.", "hole_barrier_eV": "The Fermi level less the substrate's valence edge.", "work_of_separation_J_per_m2": "The energy to part the interface into two relaxed slabs, with the film still strained.", "shortest_distance_across_A": "The shortest distance between an atom of the substrate and one of the film.", "interface_dipole_eV": "How far joining raises the film's levels against the substrate's, from where a common vacuum level puts them.", "standard_errors": "Rough allowances for tied endings, a field in a slab, charge in r²SCAN's bands or a semimetal's gap on the k-mesh. They aren't statistical, and leave out the method's own error."}, "search": ["the learned potential PET-MAD, with D3's dispersion, relaxed 32 placings, and has a work of separation of 1.90 J/m² for this one", "TiO₂ ends, before relaxing and in one cell of its face, in O, Ti₂O₂ at 1.3 Å, O at 2.5 Å", "RuAl ends, before relaxing and in one cell of its face, in RuAl, RuAl at 2.1 Å"], "other_endings": [], "bonding": "shortest distance across 1.82 Å (Al–O, the film's atom first); contacts within 1.17 times their covalent radii and 0.7 Å of both atoms' shortest: Al–O 5.2 per nm² at 1.82–1.87 Å, Ru–O 7.8 per nm² at 2.15–2.25 Å, Ru–Ti 5.2 per nm² at 2.65–2.82 Å, Al–Ti 2.6 per nm² at 3.12 Å", "structure": {"cell_A": [[2.957, 0.0, 0.0], [0.0, 12.975, 0.0], [0.0, 0.0, 44.8]], "symbols": "O Ti Ti O O O O Ti Ti O O O O Ti Ti O O O O Ti Ti O O O O Ti Ti O O O O Ti Ti O O O O Ti Ti O O O O Ti Ti O O O O Ti Ti O O O O Ti Ti O O O O Ti Ti O O O O Ti Ti O O O Ru Al Ru Al Ru Al Ru Al Ru Al Ru Al Ru Al Ru Al Ru Al Ru Al Ru Al Ru Al Ru Al Ru Al Ru Al Ru Al Ru Al Ru Al", "substrate_atoms": 72, "positions_from_the_learned_potential_A": [[0.01, 12.97, 7.14], [0.0, 3.24, 8.59], [1.5, 0.0, 8.2], [1.48, 2.03, 8.26], [1.48, 4.46, 8.27], [0.0, 0.0, 9.67], [0.0, 3.24, 10.39], [0.01, 12.97, 11.53], [1.48, 3.24, 11.75], [1.48, 5.19, 11.64], [1.48, 1.3, 11.64], [0.0, 3.24, 12.92], [0.0, 0.0, 13.63], [0.0, 3.24, 14.9], [1.48, 0.0, 14.9], [1.48, 1.97, 14.9], [1.48, 4.51, 14.9], [0.0, 0.0, 16.17], [0.0, 3.24, 16.87], [0.0, 0.0, 18.14], [1.48, 3.24, 18.14], [1.48, 5.22, 18.14], [1.48, 1.27, 18.14], [0.0, 3.24, 19.41], [0.0, 0.0, 20.11], [2.95, 3.24, 21.3], [1.48, 12.97, 21.31], [1.48, 1.95, 21.43], [1.48, 4.48, 21.36], [2.95, 12.96, 22.7], [0.02, 3.33, 23.35], [2.95, 0.04, 24.52], [1.49, 3.31, 24.54], [1.47, 5.31, 24.94], [1.47, 1.32, 24.77], [0.04, 3.24, 25.87], [0.01, 6.48, 7.14], [0.0, 9.73, 8.59], [1.5, 6.49, 8.2], [1.48, 8.51, 8.26], [1.48, 10.95, 8.27], [0.0, 6.49, 9.67], [0.0, 9.73, 10.39], [0.01, 6.49, 11.53], [1.48, 9.73, 11.75], [1.48, 11.67, 11.64], [1.48, 7.79, 11.64], [0.0, 9.73, 12.92], [0.0, 6.49, 13.63], [0.0, 9.73, 14.9], [1.48, 6.49, 14.9], [1.48, 8.46, 14.9], [1.48, 11.0, 14.9], [0.0, 6.49, 16.17], [0.0, 9.73, 16.87], [0.0, 6.49, 18.14], [1.48, 9.73, 18.14], [1.48, 11.71, 18.14], [1.48, 7.76, 18.14], [0.0, 9.73, 19.41], [0.0, 6.49, 20.11], [2.95, 9.73, 21.3], [1.42, 6.46, 21.41], [1.47, 8.49, 21.45], [1.47, 11.03, 21.35], [2.96, 6.38, 22.69], [2.93, 9.97, 23.35], [2.94, 6.62, 24.72], [1.45, 9.76, 24.49], [1.47, 11.76, 24.91], [1.47, 7.89, 24.39], [2.92, 9.54, 25.94], [1.35, 4.04, 37.66], [2.83, 6.2, 37.65], [1.35, 6.2, 35.58], [2.83, 4.04, 35.61], [1.35, 4.04, 33.52], [2.83, 6.21, 33.5], [1.36, 6.21, 31.39], [2.83, 4.06, 31.43], [1.36, 4.02, 29.33], [2.85, 6.22, 29.27], [1.39, 6.19, 27.03], [2.86, 4.15, 27.4], [1.35, 12.69, 37.66], [2.83, 1.88, 37.65], [1.35, 1.88, 35.58], [2.83, 12.69, 35.61], [1.35, 12.69, 33.52], [2.83, 1.88, 33.5], [1.35, 1.9, 31.43], [2.83, 12.69, 31.49], [1.35, 12.7, 29.47], [2.81, 1.88, 29.31], [1.26, 1.73, 27.18], [2.81, 12.72, 27.55], [1.35, 8.37, 37.66], [2.83, 10.53, 37.65], [1.35, 10.53, 35.58], [2.83, 8.37, 35.61], [1.35, 8.37, 33.52], [2.83, 10.53, 33.5], [1.35, 10.51, 31.42], [2.84, 8.36, 31.39], [1.36, 8.38, 29.25], [2.83, 10.52, 29.33], [1.32, 10.68, 27.22], [2.86, 8.24, 27.26]], "relaxed_positions_A": [[0.01, 12.97, 7.14], [0.0, 3.24, 8.59], [1.5, 0.0, 8.2], [1.48, 2.03, 8.26], [1.48, 4.46, 8.27], [0.0, 0.0, 9.67], [0.0, 3.24, 10.39], [0.01, 12.97, 11.53], [1.48, 3.24, 11.75], [1.48, 5.19, 11.64], [1.48, 1.3, 11.64], [0.0, 3.24, 12.92], [0.0, 0.0, 13.63], [0.0, 3.24, 14.9], [1.48, 0.0, 14.9], [1.48, 1.97, 14.9], [1.48, 4.51, 14.9], [0.0, 0.0, 16.17], [0.0, 3.24, 16.87], [0.0, 0.0, 18.14], [1.48, 3.24, 18.14], [1.48, 5.22, 18.14], [1.48, 1.27, 18.14], [0.0, 3.24, 19.41], [0.0, 0.0, 20.11], [2.95, 3.25, 21.35], [1.47, 12.97, 21.34], [1.48, 1.95, 21.42], [1.48, 4.48, 21.35], [2.96, 12.95, 22.68], [0.01, 3.36, 23.36], [3.06, 0.03, 24.55], [1.47, 3.3, 24.59], [1.43, 5.31, 25.0], [1.49, 1.32, 24.67], [0.03, 3.24, 25.93], [0.01, 6.48, 7.14], [0.0, 9.73, 8.59], [1.5, 6.49, 8.2], [1.48, 8.51, 8.26], [1.48, 10.95, 8.27], [0.0, 6.49, 9.67], [0.0, 9.73, 10.39], [0.01, 6.49, 11.53], [1.48, 9.73, 11.75], [1.48, 11.67, 11.64], [1.48, 7.79, 11.64], [0.0, 9.73, 12.92], [0.0, 6.49, 13.63], [0.0, 9.73, 14.9], [1.48, 6.49, 14.9], [1.48, 8.46, 14.9], [1.48, 11.0, 14.9], [0.0, 6.49, 16.17], [0.0, 9.73, 16.87], [0.0, 6.49, 18.14], [1.48, 9.73, 18.14], [1.48, 11.71, 18.14], [1.48, 7.76, 18.14], [0.0, 9.73, 19.41], [0.0, 6.49, 20.11], [2.95, 9.73, 21.34], [1.4, 6.47, 21.43], [1.48, 8.47, 21.43], [1.48, 11.02, 21.33], [2.95, 6.37, 22.68], [2.96, 9.93, 23.32], [2.89, 6.64, 24.77], [1.45, 9.74, 24.52], [1.5, 11.76, 24.81], [1.47, 7.87, 24.36], [2.98, 9.48, 25.89], [1.11, 4.09, 37.78], [2.59, 6.25, 37.76], [1.11, 6.25, 35.69], [2.59, 4.09, 35.72], [1.11, 4.09, 33.63], [2.59, 6.25, 33.62], [1.13, 6.26, 31.48], [2.6, 4.11, 31.53], [1.15, 4.09, 29.42], [2.64, 6.28, 29.33], [1.25, 6.24, 27.03], [2.67, 4.17, 27.47], [1.11, 12.74, 37.78], [2.59, 1.93, 37.76], [1.11, 1.93, 35.69], [2.59, 12.74, 35.72], [1.11, 12.74, 33.63], [2.59, 1.93, 33.62], [1.1, 1.94, 31.54], [2.57, 12.73, 31.6], [1.07, 12.75, 29.57], [2.54, 1.93, 29.43], [0.94, 1.79, 27.34], [2.5, 12.77, 27.61], [1.11, 8.42, 37.78], [2.59, 10.58, 37.76], [1.11, 10.58, 35.69], [2.59, 8.41, 35.72], [1.11, 8.42, 33.63], [2.59, 10.58, 33.62], [1.1, 10.54, 31.52], [2.6, 8.39, 31.47], [1.15, 8.42, 29.32], [2.54, 10.58, 29.42], [0.97, 10.76, 27.35], [2.68, 8.31, 27.31]], "largest_force_eV_per_A": 0.021}, "notes_on_the_results": {"warnings": ["The Fermi level has reached r²SCAN's own conduction band, whose carriers hold it back, so the barriers are less sure. The edges are read just behind the relaxed atoms."]}, "run_times": ["structure search with the learned potential PET-MAD and D3 (108 atoms): 140 s on 16 vCPUs (Intel Xeon).", "r²SCAN+rVV10 potentials and edges of a bulk crystal in our DFT code (6 atoms): 4 s on 16 vCPUs (AMD EPYC).", "HSE06 band edges of a bulk crystal in our DFT code (6 atoms): 6 s on 16 vCPUs (AMD EPYC).", "r²SCAN+rVV10 relaxation of a slab in our DFT code, 3 runs (36 to 108 atoms): 50 to 1,078 s each on 16 vCPUs (AMD EPYC, Intel Xeon).", "r²SCAN+rVV10 single point of a slab in our DFT code, 3 runs (36 to 108 atoms): 33 to 340 s each on 16 vCPUs (AMD EPYC)."]}